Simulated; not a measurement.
{"material": "P6₃/mmc WS₂(0001) on P4₂/mnm SnO₂(101)", "family": "junctions of semiconductors and insulators", "design": {"substrate": "SnO2", "film": "WS2", "fit": 1}, "method": "One abrupt interface between two stoichiometric slabs in vacuum, at 0 K, with the film strained to the substrate. Indices are on the axes of each space group's standard setting. Each crystal was relaxed beforehand in r²SCAN+rVV10 in VASP. The learned potential PET-MAD ranked its faces and endings, and with D3 chose the arrangement, and but for magnetic metals and some other magnets set the film's thinning and inner displacements and each slab's far face, which DFT holds as they are. r²SCAN+rVV10 in our DFT code (PAW, 480 eV, dipole correction) relaxed up to 6 Å on each side of the interface, and the same atoms of each slab alone, for up to three pairs of endings. The values are those of the pair with the highest work of separation less the cost of its two cuts, which is the potential's less what the bare slabs gain in DFT. Band edges are those of the unstrained bulk crystals in HSE06, plus any spin–orbit shift from r²SCAN in VASP, lined up by the atoms' potentials in each slab's middle, and followed to the interface along any field there.", "check_against_measurements": {"summary": "The valence offsets were compared with published measurements on 103 pairs, whatever face was measured, and the conduction offsets on 40, many of them derived from measured gaps. They were 0.91 and 0.93 eV off (root mean square). Half of the valence offsets were within 0.38 eV, but 19 missed by over 1 eV, and the worst by 3.9 eV. Sorted afterwards, those with a face that is said to be made neutral by a partly filled plane, or with a warning of a field, did no better than predicting no change, and those with a gap of over 6 eV were about 1.2 eV off. The work and the dipole are unchecked. About a fifth of the library was added after this comparison: most of its magnets, ordered alloys and semimetals, every crystal of over 24 atoms, and those with Pr, Nd or a noble gas.", "properties": {"valence offset": {"bar": "missed, with a mean error in a change of 0.92 eV, against a bar of 0.35 and 1.76 for predicting no change", "least_change_taken_as_resolved": "0.95 eV"}, "conduction offset": {"bar": "missed, with a mean error in a change of 0.70 eV, against a bar of 0.35 and 1.42 for predicting no change", "least_change_taken_as_resolved": "0.95 eV"}}}, "warnings": ["Nothing tests how far the two crystals would react in time, or whether this interface could be grown. Other faces, endings or oxygen contents can give very different values."], "caution": "Some of these results are doubtful; see the notes after them.", "substrate": {"formula": "SnO2", "space_group": "P4_2/mnm", "lattice_lengths_A": [4.752, 4.752, 3.205], "face": "(101)", "cells_in_the_ending": 1, "outer_planes_before_relaxing": "O₂, Sn₂ at 0.8 Å, O₂ at 1.6 Å, O₂ at 2.7 Å", "on_the_relaxed_bare_face": "each element's outermost atom lies at a depth of 0.0 Å for O and 0.9 Å for Sn", "hse06_gap_eV": 2.85, "r2scan_rvv10_gap_without_spin_orbit_coupling_eV": 1.75, "spin_orbit_coupling_included": true, "bare_ionisation_energy_eV": 8.71, "bare_electron_affinity_eV": 5.85}, "film": {"formula": "WS2", "space_group": "P6_3/mmc", "lattice_lengths_A": [3.167, 3.167, 12.419], "face": "(0001)", "cells_in_the_ending": 1, "outer_planes_before_relaxing": "S, W at 1.6 Å", "on_the_relaxed_bare_face": "each element's outermost atom lies at a depth of 0.0 Å for S and 1.5 Å for W", "note": "The lattice lengths are the unstrained crystal's, and the bare levels the strained film's.", "hse06_gap_eV": 1.5, "r2scan_rvv10_gap_without_spin_orbit_coupling_eV": 1.11, "spin_orbit_coupling_included": true, "bare_ionisation_energy_eV": 5.57, "bare_electron_affinity_eV": 4.06}, "fit": "6 cells of WS₂(0001) on 2 of SnO₂(101), with [1-100] along [10-1], in 54.5 Å² and 156 atoms; the film is strained by +4.5% and +0.0% in the plane and −0.5% along its normal", "values": {"valence_offset_eV": 2.5, "conduction_offset_eV": 1.15, "work_of_separation_J_per_m2": 0.45, "shortest_distance_across_A": 2.9, "interface_dipole_eV": -0.64, "alignment": "staggered (type II), with the lower conduction edge in SnO₂ and the higher valence edge in WS₂"}, "standard_errors": {"valence_offset_eV": 0.2, "conduction_offset_eV": 0.2, "interface_dipole_eV": 0.2}, "definitions": {"valence_offset_eV": "The film's valence edge less the substrate's.", "conduction_offset_eV": "The film's conduction edge less the substrate's.", "work_of_separation_J_per_m2": "The energy to part the interface into two relaxed slabs, with the film still strained.", "shortest_distance_across_A": "The shortest distance between an atom of the substrate and one of the film.", "interface_dipole_eV": "How far joining raises the film's levels against the substrate's, from where a common vacuum level puts them.", "standard_errors": "Rough allowances for tied endings, a field in a slab, charge in r²SCAN's bands or a semimetal's gap on the k-mesh. They aren't statistical, and leave out the method's own error."}, "search": ["the learned potential PET-MAD, with D3's dispersion, relaxed 32 placings, and has a work of separation of 0.44 J/m² for this one", "SnO₂ ends, before relaxing and in one cell of its face, in O₂, Sn₂ at 0.8 Å, O₂ at 1.6 Å, O₂ at 2.7 Å", "WS₂ ends, before relaxing and in one cell of its face, in S, W at 1.6 Å"], "other_endings": [], "bonding": "shortest distance across 2.90 Å (S–O, the film's atom first); contacts within 1.17 times their covalent radii and 0.7 Å of both atoms' shortest: none", "structure": {"cell_A": [[0.0, 5.732, 0.0], [-9.504, 0.0, 0.0], [0.0, 0.0, 56.0]], "symbols": "O O Sn Sn O O O O Sn Sn O O O O Sn Sn O O O O Sn Sn O O O O Sn Sn O O O O Sn Sn O O O O Sn Sn O O O O Sn Sn O O O O Sn Sn O O O O Sn Sn O O O O Sn Sn O O O O Sn Sn O O O O Sn Sn O O O O Sn Sn O O S W S S W S S W S S W S S W S S W S S W S S W S S W S S W S S W S S W S S W S S W S S W S S W S S W S S W S S W S S W S S W S S W S S W S S W S", "substrate_atoms": 84, "positions_from_the_learned_potential_A": [[-3.26, 3.85, 7.19], [-3.88, 0.99, 7.2], [-4.57, 5.09, 8.07], [-2.56, 2.23, 8.07], [-1.47, 0.51, 8.77], [-0.91, 3.38, 8.77], [-3.3, 2.03, 9.95], [-3.83, 4.89, 9.95], [-4.78, 3.22, 10.68], [-2.34, 0.36, 10.67], [-1.45, 4.43, 11.49], [-0.93, 1.57, 11.5], [-3.3, 0.23, 12.52], [-3.83, 3.1, 12.52], [-4.75, 1.44, 13.34], [-2.38, 4.3, 13.34], [-1.45, 2.64, 14.15], [-0.92, 5.51, 14.15], [-3.3, 4.17, 15.18], [-3.83, 1.31, 15.18], [-4.75, 5.38, 15.99], [-2.38, 2.51, 15.99], [-1.45, 0.85, 16.8], [-0.92, 3.71, 16.8], [-3.3, 2.38, 17.84], [-3.83, 5.25, 17.84], [-4.75, 3.58, 18.65], [-2.38, 0.72, 18.65], [-1.45, 4.79, 19.46], [-0.92, 1.92, 19.46], [-3.29, 0.59, 20.5], [-3.83, 3.45, 20.5], [-4.72, 1.79, 21.3], [-2.4, 4.66, 21.3], [-1.45, 2.99, 22.05], [-0.92, 0.13, 22.05], [-3.29, 4.5, 23.22], [-3.84, 1.63, 23.23], [-4.93, 5.63, 23.9], [-2.22, 2.78, 23.91], [-1.45, 1.19, 24.8], [-0.92, 4.05, 24.8], [-8.01, 3.85, 7.19], [-8.63, 0.99, 7.2], [-9.32, 5.09, 8.07], [-7.31, 2.23, 8.07], [-6.22, 0.51, 8.77], [-5.66, 3.38, 8.77], [-8.05, 2.03, 9.95], [-8.58, 4.89, 9.95], [-0.03, 3.22, 10.68], [-7.1, 0.36, 10.67], [-6.2, 4.43, 11.49], [-5.68, 1.57, 11.5], [-8.05, 0.23, 12.52], [-8.58, 3.1, 12.52], [0.0, 1.44, 13.34], [-7.13, 4.3, 13.34], [-6.2, 2.64, 14.15], [-5.68, 5.51, 14.15], [-8.05, 4.17, 15.18], [-8.58, 1.31, 15.18], [0.0, 5.38, 15.99], [-7.13, 2.51, 15.99], [-6.2, 0.85, 16.8], [-5.68, 3.71, 16.8], [-8.05, 2.38, 17.84], [-8.58, 5.25, 17.84], [0.0, 3.58, 18.65], [-7.13, 0.72, 18.65], [-6.2, 4.79, 19.46], [-5.68, 1.92, 19.46], [-8.05, 0.59, 20.5], [-8.59, 3.45, 20.5], [-9.48, 1.79, 21.3], [-7.16, 4.65, 21.3], [-6.2, 2.99, 22.04], [-5.68, 0.13, 22.04], [-8.03, 4.5, 23.22], [-8.59, 1.63, 23.22], [-0.16, 5.65, 23.91], [-6.95, 2.77, 23.9], [-6.22, 1.16, 24.8], [-5.66, 4.02, 24.8], [-6.77, 0.81, 48.81], [-5.19, 1.77, 47.26], [-6.77, 0.81, 45.72], [-5.19, 1.79, 42.65], [-6.77, 0.83, 41.11], [-5.19, 1.79, 39.57], [-6.75, 0.82, 36.47], [-5.16, 1.79, 34.93], [-6.75, 0.82, 33.38], [-5.17, 5.58, 30.37], [-6.75, 4.61, 28.83], [-5.15, 5.58, 27.3], [-0.43, 0.81, 48.81], [-8.35, 1.77, 47.26], [-0.43, 0.81, 45.72], [-8.36, 1.79, 42.65], [-0.44, 0.83, 41.11], [-8.36, 1.79, 39.57], [-0.41, 0.82, 36.47], [-8.33, 1.79, 34.93], [-0.41, 0.82, 33.38], [-8.33, 5.57, 30.38], [-0.42, 4.6, 28.85], [-8.35, 5.57, 27.29], [-8.35, 3.67, 48.81], [-6.77, 4.64, 47.26], [-8.35, 3.67, 45.72], [-6.77, 4.66, 42.65], [-8.36, 3.69, 41.11], [-6.77, 4.66, 39.57], [-8.33, 3.69, 36.47], [-6.75, 4.65, 34.93], [-8.33, 3.69, 33.38], [-6.75, 2.72, 30.37], [-8.34, 1.74, 28.85], [-6.77, 2.71, 27.3], [-3.6, 0.81, 48.81], [-2.02, 1.77, 47.26], [-3.6, 0.81, 45.72], [-2.02, 1.79, 42.65], [-3.6, 0.83, 41.11], [-2.02, 1.79, 39.57], [-3.58, 0.82, 36.47], [-2.0, 1.79, 34.93], [-3.58, 0.82, 33.38], [-2.0, 5.57, 30.39], [-3.58, 4.61, 28.85], [-2.0, 5.56, 27.32], [-2.02, 3.67, 48.81], [-0.44, 4.64, 47.26], [-2.02, 3.67, 45.72], [-0.44, 4.66, 42.65], [-2.02, 3.69, 41.11], [-0.44, 4.66, 39.57], [-2.0, 3.69, 36.47], [-0.41, 4.65, 34.93], [-2.0, 3.69, 33.38], [-0.42, 2.71, 30.39], [-2.0, 1.74, 28.85], [-0.42, 2.7, 27.32], [-5.19, 3.67, 48.81], [-3.6, 4.64, 47.26], [-5.19, 3.67, 45.72], [-3.6, 4.66, 42.65], [-5.19, 3.69, 41.11], [-3.6, 4.66, 39.57], [-5.16, 3.69, 36.47], [-3.58, 4.65, 34.93], [-5.16, 3.69, 33.38], [-3.59, 2.7, 30.38], [-5.17, 1.75, 28.83], [-3.57, 2.71, 27.29]], "relaxed_positions_A": [[-3.26, 3.85, 7.19], [-3.88, 0.99, 7.2], [-4.57, 5.09, 8.07], [-2.56, 2.23, 8.07], [-1.47, 0.51, 8.77], [-0.91, 3.38, 8.77], [-3.3, 2.03, 9.95], [-3.83, 4.89, 9.95], [-4.78, 3.22, 10.68], [-2.34, 0.36, 10.67], [-1.45, 4.43, 11.49], [-0.93, 1.57, 11.5], [-3.3, 0.23, 12.52], [-3.83, 3.1, 12.52], [-4.75, 1.44, 13.34], [-2.38, 4.3, 13.34], [-1.45, 2.64, 14.15], [-0.92, 5.51, 14.15], [-3.3, 4.17, 15.18], [-3.83, 1.31, 15.18], [-4.75, 5.38, 15.99], [-2.38, 2.51, 15.99], [-1.45, 0.85, 16.8], [-0.92, 3.71, 16.8], [-3.3, 2.38, 17.84], [-3.83, 5.25, 17.84], [-4.75, 3.58, 18.65], [-2.38, 0.72, 18.65], [-1.45, 4.79, 19.46], [-0.92, 1.92, 19.46], [-3.3, 0.59, 20.5], [-3.83, 3.46, 20.49], [-4.72, 1.79, 21.31], [-2.4, 4.66, 21.31], [-1.46, 2.99, 22.05], [-0.92, 0.12, 22.05], [-3.29, 4.51, 23.21], [-3.85, 1.64, 23.22], [-4.92, 5.65, 23.91], [-2.23, 2.8, 23.91], [-1.47, 1.19, 24.77], [-0.91, 4.05, 24.77], [-8.01, 3.85, 7.19], [-8.63, 0.99, 7.2], [-9.32, 5.09, 8.07], [-7.31, 2.23, 8.07], [-6.22, 0.51, 8.77], [-5.66, 3.38, 8.77], [-8.05, 2.03, 9.95], [-8.58, 4.89, 9.95], [-0.03, 3.22, 10.68], [-7.1, 0.36, 10.67], [-6.2, 4.43, 11.49], [-5.68, 1.57, 11.5], [-8.05, 0.23, 12.52], [-8.58, 3.1, 12.52], [0.0, 1.44, 13.34], [-7.13, 4.3, 13.34], [-6.2, 2.64, 14.15], [-5.68, 5.51, 14.15], [-8.05, 4.17, 15.18], [-8.58, 1.31, 15.18], [0.0, 5.38, 15.99], [-7.13, 2.51, 15.99], [-6.2, 0.85, 16.8], [-5.68, 3.71, 16.8], [-8.05, 2.38, 17.84], [-8.58, 5.25, 17.84], [0.0, 3.58, 18.65], [-7.13, 0.72, 18.65], [-6.2, 4.79, 19.46], [-5.68, 1.92, 19.46], [-8.05, 0.59, 20.5], [-8.58, 3.46, 20.5], [-9.48, 1.8, 21.31], [-7.16, 4.66, 21.31], [-6.21, 2.99, 22.04], [-5.67, 0.12, 22.04], [-8.03, 4.51, 23.22], [-8.59, 1.64, 23.21], [-0.15, 5.67, 23.92], [-6.96, 2.78, 23.91], [-6.25, 1.15, 24.77], [-5.63, 4.02, 24.77], [-6.77, 0.86, 48.91], [-5.19, 1.83, 47.37], [-6.77, 0.86, 45.83], [-5.19, 1.85, 42.76], [-6.77, 0.89, 41.22], [-5.19, 1.85, 39.68], [-6.75, 0.88, 36.58], [-5.17, 1.84, 35.03], [-6.75, 0.88, 33.49], [-5.17, 5.59, 30.33], [-6.75, 4.62, 28.78], [-5.14, 5.59, 27.27], [-0.44, 0.86, 48.91], [-8.36, 1.83, 47.37], [-0.44, 0.86, 45.83], [-8.36, 1.85, 42.76], [-0.44, 0.89, 41.22], [-8.36, 1.85, 39.68], [-0.41, 0.88, 36.58], [-8.33, 1.84, 35.03], [-0.41, 0.88, 33.49], [-8.33, 5.57, 30.34], [-0.42, 4.61, 28.82], [-8.36, 5.58, 27.25], [-8.36, 3.73, 48.91], [-6.77, 4.69, 47.37], [-8.36, 3.73, 45.83], [-6.77, 4.71, 42.76], [-8.36, 3.75, 41.22], [-6.77, 4.72, 39.68], [-8.33, 3.74, 36.58], [-6.75, 4.71, 35.03], [-8.33, 3.74, 33.49], [-6.75, 2.72, 30.33], [-8.34, 1.74, 28.81], [-6.77, 2.72, 27.27], [-3.6, 0.86, 48.91], [-2.02, 1.83, 47.37], [-3.6, 0.86, 45.83], [-2.02, 1.85, 42.76], [-3.6, 0.89, 41.22], [-2.02, 1.85, 39.68], [-3.58, 0.88, 36.58], [-2.0, 1.84, 35.03], [-3.58, 0.88, 33.49], [-2.0, 5.57, 30.36], [-3.58, 4.61, 28.81], [-2.0, 5.57, 27.29], [-2.02, 3.73, 48.91], [-0.44, 4.69, 47.37], [-2.02, 3.73, 45.83], [-0.44, 4.71, 42.76], [-2.02, 3.75, 41.22], [-0.44, 4.72, 39.68], [-2.0, 3.74, 36.58], [-0.41, 4.71, 35.03], [-2.0, 3.74, 33.49], [-0.41, 2.71, 30.36], [-2.0, 1.74, 28.82], [-0.41, 2.71, 27.29], [-5.19, 3.73, 48.91], [-3.6, 4.69, 47.37], [-5.19, 3.73, 45.83], [-3.6, 4.71, 42.76], [-5.19, 3.75, 41.22], [-3.6, 4.72, 39.68], [-5.17, 3.74, 36.58], [-3.58, 4.71, 35.03], [-5.17, 3.74, 33.49], [-3.59, 2.71, 30.34], [-5.17, 1.75, 28.78], [-3.56, 2.71, 27.25]], "largest_force_eV_per_A": 0.022}, "notes_on_the_results": {"warnings": ["In r²SCAN's narrower gaps the two crystals' bands overlap, so charge that passes between them may make the offsets too small.", "The joined cell has rearranged, moving an atom of W in WS₂ by 2.0 Å, and another search could end elsewhere.", "Alone, the slab of WS₂ has rearranged, moving an atom of S by 1.8 Å, much as in the joined cell. Its bare levels are that slab's, and the work is measured against it."]}, "run_times": ["structure search with the learned potential PET-MAD and D3 (156 atoms): 271 s on 16 vCPUs (Intel Xeon).", "r²SCAN+rVV10 potentials and edges of a bulk crystal in our DFT code, 2 runs (6 atoms): 6 to 7 s each on 16 vCPUs (AMD EPYC, Intel Xeon).", "HSE06 band edges of a bulk crystal in our DFT code, 2 runs (6 atoms): 5 to 10 s each on 16 vCPUs (AMD EPYC).", "r²SCAN+rVV10 relaxation of a slab in our DFT code, 3 runs (72 to 156 atoms): 60 to 451 s each on 16 vCPUs (AMD EPYC, Intel Xeon).", "r²SCAN+rVV10 single point of a slab in our DFT code, 3 runs (72 to 156 atoms): 25 to 171 s each on 16 vCPUs (AMD EPYC, Intel Xeon)."]}